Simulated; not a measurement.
{"formula": "Sr3Rh2O6", "space_group": "R-3c", "property": "orbital make-up of the electronic states", "method": {"name": "r²SCAN, with Löwdin's projections of the states", "program": "our DFT code", "known_error": "In our tests on 61 crystals, our DFT code and VASP agreed within 0.05 eV on a centre and 1 point on a share nine times in ten, but another choice of orbitals often changes a share by 10 to 60% of itself, and typically moves a centre by 0.1 eV, or by 0.3 for an early metal's d and 0.7 for a metal's p."}, "notes": ["Our DFT code projects the states on free atoms' orbitals, made orthogonal by Löwdin's method, and our own script averages over energy, so counts and shares are approximate.", "A shell's centre is the mean energy of the middle 80% of its filled states, over all its element's atoms, and its marks are the means around their 10% and 90% points. Its count includes its share of the bonds, so a formally empty shell has one too.", "What a shell has below the lowest energy that is counted, as in the 2s bands of N, O and F, is left out, so its count can be short.", "Energies are from the valence-band top, and states are counted down to −12 eV. A shell may have gaps between its marks, so its centre is a mean and needn't be a level. Weight in a distant band can pull a mark far out, and the centre too.", "The shares of the highest filled and the lowest empty state are means over any states that are degenerate with them. Those within 0.3 eV can differ, since a flatter band nearby can outweigh that state.", "The rest of the states lies in shells that aren't named, such as most elements' outer s, or in no orbital, as between the atoms. Most metals' empty p shells aren't projected on, so their neighbours' counts and shares take in part of that weight.", "The empty d shell of Sr is projected on for the shares, and not for the counts.", "The d shell of Sr is wide enough to take in part of the neighbours' states, so its weight in the filled states can be too high.", "The remaining notes are on the crystal's structure and ground state.", "In our tests on compounds of Rh, Ir, Pd, Pt or Au with oxygen or a halogen, the gap in r²SCAN was typically 30 to 50% narrower than HSE06's, which may itself be too wide."], "structure": {"cell": {"a": 9.473, "c": 11.416}, "sites": [["Sr", "18e", 0.3671, 0, 0.25], ["Rh", "6a", 0, 0, 0.25], ["Rh", "6b", 0, 0, 0], ["O", "36f", 0.0282, 0.1733, 0.3832]], "relaxed_in": "r²SCAN", "starting_structure": "a guess, made by putting other elements into another crystal's structure, and relaxing or resizing it with learned potentials"}, "values": {"filled_shells": {"Rh 4d": {"electrons_per_atom": 7.4, "centre_eV": -2.57, "lower_mark_eV": -5.7, "upper_mark_eV": -0.3}, "O 2p": {"electrons_per_atom": 5.1, "centre_eV": -3.76, "lower_mark_eV": -5.6, "upper_mark_eV": -1.4}}, "shares_within_0.3_eV_of_the_valence_band_top_percent": {"Rh 4d": 61, "O 2p": 34, "Sr 4d": 3, "the rest": 2}, "shares_within_0.3_eV_of_the_conduction_band_bottom_percent": {"Rh 4d": 57, "O 2p": 32, "Sr 4d": 4, "the rest": 6}, "shares_of_the_highest_filled_state_percent": {"Rh 4d": 58, "O 2p": 40, "Sr 4d": 1, "the rest": 2}, "shares_of_the_lowest_empty_state_percent": {"Rh 4d": 59, "O 2p": 28, "Sr 4d": 5, "the rest": 7}}, "ground_state": {"method": "r²SCAN", "program": "our DFT code", "energy_above_hull_meV_per_atom": 16, "magnetic_order": "none"}, "run_times": {"this_property": ["Our DFT code, r²SCAN single point with density of states, 2 runs (22 atoms, 4×4×4 k-mesh, 9×9×9 k-mesh for the density of states): 28 to 31 s each on 16 vCPUs (AMD EPYC).", "Of these, the runs added for the analysis of the shells (methods run: r²SCAN) used 7.5 vCPU-minutes.", "Of these, the runs added for the analysis of the band edges (methods run: r²SCAN) used 8.3 vCPU-minutes.", "A calculation may also rest on runs that weren't added for it."]}}